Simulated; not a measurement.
{"formula": "Ba6Nb2O11", "space_group": "P1", "property": "surface energy and band edges", "of": {"face": "(0 1 0)", "terminations": ["O, with Ba at 0.15 Å and O at 0.43 Å beneath it as cut", "O, with Ba at 0.29 Å and Nb at 0.63 Å beneath it as cut"]}, "method": {"name": "r²SCAN on a slab", "program": "dft"}, "notes": ["The cut parts a slightly buckled plane of atoms, and a face that ends in the whole plane can have very different values.", "The slab's two sides differ, so its energy and stress are their means, and any pair of numbers is in the order of the terminations.", "The slab is bare and stoichiometric. A learned potential (PET-OMat) chose its cut.", "The remaining notes are on the crystal's structure and ground state.", "In a wide-gap oxide of Ti, V, Nb, Ta, Mo or W, the gap in r²SCAN is typically 0 to 15% below the measured edge of absorption, by our tests."], "caution": "Some of these results are doubtful; see the notes after them.", "values": {"mean_surface_energy_J_per_m2": null, "ionisation_energy_eV": null, "electron_affinity_eV": null}, "structure": {"cell": {"a": 6.188, "b": 6.196, "c": 20.402, "alpha": 91.09, "beta": 97.44, "gamma": 119.54}, "sites": [["Ba", "1a", 0, 0, 0], ["Ba", "1a", 0.0391, 0.4949, 0.6838], ["Ba", "1a", 0.1097, 0.0774, 0.1837], ["Ba", "1a", 0.1797, 0.0384, 0.3732], ["Ba", "1a", 0.2681, 0.6294, 0.8735], ["Ba", "1a", 0.3885, 0.1807, 0.7159], ["Ba", "1a", 0.4752, 0.7615, 0.2161], ["Ba", "1a", 0.5282, 0.7223, 0.4058], ["Ba", "1a", 0.6174, 0.2939, 0.9053], ["Ba", "1a", 0.659, 0.8078, 0.5894], ["Ba", "1a", 0.7249, 0.3666, 0.0888], ["Ba", "1a", 0.9385, 0.4379, 0.5006], ["Nb", "1a", 0.2952, 0.1173, 0.5447], ["Nb", "1a", 0.3641, 0.6821, 0.0447], ["Nb", "1a", 0.7561, 0.3992, 0.2947], ["Nb", "1a", 0.8281, 0.8347, 0.7946], ["O", "1a", 0.0058, 0.5313, 0.3712], ["O", "1a", 0.0275, 0.4567, 0.9885], ["O", "1a", 0.1259, 0.8378, 0.6024], ["O", "1a", 0.1973, 0.9927, 0.8256], ["O", "1a", 0.1991, 0.7991, 0.1048], ["O", "1a", 0.2346, 0.3456, 0.6014], ["O", "1a", 0.3136, 0.4092, 0.1038], ["O", "1a", 0.3648, 0.8955, 0.4895], ["O", "1a", 0.4165, 0.9578, 0.9868], ["O", "1a", 0.4411, 0.4004, 0.2946], ["O", "1a", 0.4591, 0.6219, 0.7634], ["O", "1a", 0.4641, 0.387, 0.4854], ["O", "1a", 0.5226, 0.5571, 0.985], ["O", "1a", 0.5734, 0.0609, 0.3259], ["O", "1a", 0.6245, 0.2343, 0.6042], ["O", "1a", 0.7032, 0.9018, 0.0988], ["O", "1a", 0.7678, 0.9583, 0.8715], ["O", "1a", 0.8066, 0.2653, 0.2181], ["O", "1a", 0.8288, 0.5202, 0.7948], ["O", "1a", 0.8851, 0.738, 0.2636], ["O", "1a", 0.8872, 0.01, 0.7181], ["O", "1a", 0.9589, -0.0014, 0.4858]], "relaxed_in": "r²SCAN", "starting_structure": "a guess, made by putting other elements into another crystal's structure, and relaxing or resizing it with learned potentials", "slab": {"atoms": 114, "thickness_A": 16.1, "surface_cell": {"a": 6.19, "b": 20.4, "gamma": 82.6}}}, "ground_state": {"method": "r²SCAN", "program": "dft", "energy_above_hull_meV_per_atom": 0, "magnetic_order": "none"}, "notes_on_the_results": {"notes": ["Those differ slightly, which adds to the error of any difference between the runs, and can by itself fail a check.", "As cut, the slab has an electric field inside, from a polar cut or from charge that passes between its sides, and it wasn't relaxed. Another termination of this face needn't have one. Such a field tilts a slab's levels, and makes its energy depend on its thickness. So its figures are unreliable, and none is given as a value.", "The cut breaks 16.0 Ba–O (2.56 to 2.93 Å) and 2.4 Nb–O (1.99 to 2.01 Å) bonds per nm², besides 4.8 Ba–O (3.43 to 3.70 Å) contacts, for the two new faces together."], "on_the_method": {"known_error": "None applies, since it gives no value."}}, "run_times": {"this_property": ["The learned potential PET-OMat, first guess at the structure, which DFT may not use (38 atoms): 11 s on 4 vCPUs (AMD EPYC).", "The learned potential PET-OMat, screening and relaxations of candidate slabs, 7 runs: from 1.9 min (at most 128 atoms, 1 face) to 11 min (at most 128 atoms, 15 faces) on 16 vCPUs (AMD EPYC), summing to 35 min.", "r²SCAN single point, 26 runs: from 15 s (38 atoms, 16 k-points) to 8.8 min (114 atoms, 27 k-points, cell with vacuum) on 16 vCPUs (AMD EPYC), summing to 88 min.", "r²SCAN single point, 6 runs (cell with vacuum): from 11 min (190 atoms, 27 k-points) to 15 min (228 atoms, 18 k-points) on 32 vCPUs (AMD EPYC), summing to 75 min.", "r²SCAN single point, 4 runs (76 atoms, cell with vacuum): from 6.6 min (16 k-points) to 36 min (81 k-points) on 16 vCPUs (AMD EPYC), summing to 82 min.", "r²SCAN single point with band energies (38 atoms, 16 k-points, bands at 1 k-point): 15 s on 16 vCPUs (AMD EPYC).", "r²SCAN single point with band energies (38 atoms, 9 k-points, bands at 1 k-point): 29 s on 4 vCPUs (AMD EPYC).", "HSE06 single point with band energies (38 atoms, 9 k-points, bands at 5 k-points): 70 s on 16 vCPUs (AMD EPYC).", "Together these used 95 vCPU-hours.", "These runs were for 12 cuts of its faces together."]}}